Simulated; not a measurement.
{"title": "N dissolved in Ta₂C, between its sites and at its vacancies", "series": ["Light impurities in Ta₂C, at C vacancies", "Light impurities in Ta₂C, at Ta vacancies", "Light impurities in Ta₂C, between the sites", "N in conducting carbides, at vacancies", "N in conducting carbides, between the sites"], "method": "Plane-wave PAW DFT in VASP 6.6.1, in a neutral periodic cell of the ideal crystal, of fixed size, with no spin–orbit coupling. The supercells have no spin, though PBEsol tested the guest's main structures for a moment. The learned potentials PET-OMat-S 1.0 and PET-MAD-S 1.6 proposed structures and shaped the optimiser's steps, and give none of the values. r²SCAN relaxed them with quicker settings: a coarse 2×2×2 k-mesh, a smearing of 0.2 eV, a cutoff of 400 eV, and softer PAW datasets, some with fewer semicore shells. Those also gave the guest's force constants, by central differences with the host held still. Its final energies are single points at 500 eV, with the recommended or harder datasets, on a 5×5×5 mesh in the coarse mesh's density (Harris's energy), extrapolated from a smearing of 0.1 eV to none. For those each structure was given any symmetry that it had within 0.1 Å, and stretched to those datasets' lattice, which was relaxed at 800 eV. r²SCAN+rVV10, PBEsol and RPBE gave single points at those structures on the coarse mesh, stretched to each one's own lattice (for r²SCAN+rVV10 only to first order, by the pressure), and take r²SCAN's correction for the mesh and its force constants. Each relaxed its own gases and elements.", "search": "Each potential relaxed the guest from starts all over the crystal and within 2.8 Å of each vacancy, and shook the lowest forms. Forms with a neighbour of another element in the vacancy, and the guest at that neighbour's site, were also sought. r²SCAN screened the unlike low ones by single points, and relaxed the likeliest. A lower form can be missed, and the guest meets no other defect or guest. Twenty random cases were searched again, harder and from another seed but with the same potentials. They gave no lower interstitial, and one trap that was 0.04 eV lower. ", "definitions": "A solution energy is that of putting one guest atom in the crystal, in the lowest form found, and is positive where that costs energy. It's static unless it has the zero-point energies, of the guest and the gas alone. At a vacancy the guest may take the empty site or lie beside it, and the removed atom joins its own pure element (diamond; body-centred cubic Ta), so those energies are lower in a crystal that is poor in that element, and the sites are not for one equilibrium. A binding energy is that gained when an interstitial guest meets a vacancy that is already there. A solubility is the guests per host atom in equilibrium with 1 bar of each named gas, for an ideal gas and guests that don't meet. Above about −2 it only says how far the guest's activity must fall for the solution to be dilute, and any compound that the guest forms with the host would cap it. Values at a temperature count the guest's own harmonic vibrations and its equivalent places, but not the host's vibrations, expansion, melting or changes of phase, which can be worth a decade or two. A relaxation volume is the defect's swelling of the crystal at a fixed shape: the rise in the cell's pressure times its volume, over the bulk modulus for an even scaling of the perfect crystal. A free crystal's can differ much where the crystal is anisotropic or its atoms shift under pressure, and a small one even in sign. The strain energy is roughly what the even swelling would release, and hasn't been taken off.", "known_errors": "We found no sound measurement for this sort of guest and host, so these values are unchecked. In tests, a still finer mesh moved solution and binding energies by up to 0.07 eV (6%) in eight cases, harder datasets at 600 eV by up to 0.04 eV (1%) in six, and a self-consistent density moved five solution energies by up to 0.03 eV (1%). Seventeen metals' vacancies were within 3% of a second program's. The fine mesh's own correction can be 0.6 eV (20 to 60%), so the other methods, which borrow it, aren't wholly independent. The cell's size wasn't tested. Relaxation volumes come from the coarse mesh, and were up to 12% off for five interstitials, and probably about 20% for copper's vacancy, though one doubtful test gave 50%.", "host": {"name": "Ta₂C", "structure": "anti-CdI₂ type", "space_group": "P-3m1 (164)", "r²SCAN lattice constants, Å": [3.113, 3.113, 4.946], "r²SCAN bulk modulus, under a uniform stretch with no relaxation, GPa": 289, "supercell": "108 sites, about 12 Å or more from their images", "formation energy, eV per atom": {"r²SCAN": -0.72, "r²SCAN+rVV10": -0.72, "PBEsol": -0.66, "RPBE": -0.65}, "r²SCAN mean Bader charges, e": {"Ta": 0.97, "C": -1.94}}, "forms": {"as an interstitial": {"solution energy, eV": {"from N₂ gas": {"static": {"r²SCAN": -1.17, "r²SCAN+rVV10": -1.33, "PBEsol": -1.65, "RPBE": -0.66}, "with zero-point energies": {"r²SCAN": -1.14, "r²SCAN+rVV10": -1.3, "PBEsol": -1.62, "RPBE": -0.63}}, "from NH₃, leaving H₂": {"static": {"r²SCAN": -0.18, "r²SCAN+rVV10": -0.33, "PBEsol": -0.42, "RPBE": 0.16}, "with zero-point energies": {"r²SCAN": -0.59, "r²SCAN+rVV10": -0.75, "PBEsol": -0.82, "RPBE": -0.24}}}, "agreement": "r²SCAN, r²SCAN+rVV10, PBEsol and RPBE put the static solution energy from N₂ gas from -1.65 to -0.66 eV, a spread of 85% of r²SCAN's value.", "log₁₀ of the solubility in this form": {"under N₂": {"100 °C": {"r²SCAN": 10.7, "r²SCAN+rVV10": 12.9, "PBEsol": 17.1, "RPBE": 3.7}, "400 °C": {"r²SCAN": 3.7, "r²SCAN+rVV10": 4.9, "PBEsol": 7.2, "RPBE": -0.2}, "800 °C": {"r²SCAN": 0.5, "r²SCAN+rVV10": 1.2, "PBEsol": 2.7, "RPBE": -1.9}}, "under NH₃ and H₂": {"100 °C": {"r²SCAN": 7.4, "r²SCAN+rVV10": 9.5, "PBEsol": 10.6, "RPBE": 2.7}, "400 °C": {"r²SCAN": 4.4, "r²SCAN+rVV10": 5.6, "PBEsol": 6.2, "RPBE": 1.8}, "800 °C": {"r²SCAN": 3.2, "r²SCAN+rVV10": 4.0, "PBEsol": 4.3, "RPBE": 1.6}}}, "r²SCAN's lowest form": {"form": "The guest lies 2.17 Å from the nearest site, which is one of Ta.", "guest's nearest atoms' distances, Å": {"Ta": [2.16, 2.16, 2.16, 2.16, 2.16, 2.16], "C": [2.61, 2.61]}, "guest's Bader charge, e": -1.75, "guest's Bader volume, Å³": 9.2, "quanta of the guest's vibrations, meV": [68, 68, 74], "relaxation volume, Å³": 2.4, "strain energy of the fixed cell, eV": 0.0, "atoms around the guest (x y z from it, Å)": "Ta 1.53 0.88 1.24; Ta 0.00 -1.77 1.24; Ta 1.53 -0.88 -1.24; Ta -1.53 0.88 1.24; Ta 0.00 1.77 -1.24; Ta -1.53 -0.88 -1.24; C 0.00 0.00 2.61; C 0.00 0.00 -2.61"}}, "at the C vacancy": {"lone vacancy's formation energy, eV": {"r²SCAN": 3.59, "r²SCAN+rVV10": 3.63, "PBEsol": 3.43, "RPBE": 3.27}, "solution energy, with the making of the vacancy, eV": {"from N₂ gas": {"static": {"r²SCAN": -0.78, "r²SCAN+rVV10": -0.93, "PBEsol": -1.14, "RPBE": -0.36}, "with zero-point energies": {"r²SCAN": -0.76, "r²SCAN+rVV10": -0.91, "PBEsol": -1.12, "RPBE": -0.33}}, "from NH₃, leaving H₂": {"static": {"r²SCAN": 0.21, "r²SCAN+rVV10": 0.07, "PBEsol": 0.08, "RPBE": 0.46}, "with zero-point energies": {"r²SCAN": -0.21, "r²SCAN+rVV10": -0.35, "PBEsol": -0.33, "RPBE": 0.05}}}, "binding energy, eV": {"static": {"r²SCAN": 3.2, "r²SCAN+rVV10": 3.22, "PBEsol": 2.93, "RPBE": 2.97}, "with zero-point energies": {"r²SCAN": 3.21, "r²SCAN+rVV10": 3.23, "PBEsol": 2.93, "RPBE": 2.98}}, "agreement": "r²SCAN, r²SCAN+rVV10, PBEsol and RPBE put the static binding energy from 2.93 to 3.22 eV, a spread of 9% of r²SCAN's value.", "log₁₀ of the vacancies per host atom that would trap half of the guests": {"100 °C": {"r²SCAN": -43.9, "r²SCAN+rVV10": -44.1, "PBEsol": -40.1, "RPBE": -40.7}, "400 °C": {"r²SCAN": -24.6, "r²SCAN+rVV10": -24.7, "PBEsol": -22.5, "RPBE": -22.8}, "800 °C": {"r²SCAN": -15.6, "r²SCAN+rVV10": -15.7, "PBEsol": -14.3, "RPBE": -14.5}}, "in r²SCAN": {"form": "The guest is on a site of C, 0.0 Å from its centre.", "guest's nearest atoms' distances, Å": {"Ta": [2.19, 2.19, 2.19, 2.19, 2.19, 2.19]}, "guest's Bader charge, e": -1.79, "guest's Bader volume, Å³": 10.2, "quanta of the guest's vibrations, meV": [63, 67, 67], "relaxation volume, Å³": -1.1, "strain energy of the fixed cell, eV": 0.0, "atoms around the guest (x y z from it, Å)": "Ta 1.56 0.90 -1.25; Ta 0.00 -1.80 -1.25; Ta -1.56 0.90 -1.25; Ta 1.56 -0.90 1.25; Ta 0.00 1.80 1.25; Ta -1.56 -0.90 1.25; C -1.56 -2.69 0.00; C 1.56 2.69 0.00; C -3.11 0.00 0.00; C -1.56 2.69 0.00; C 3.11 0.00 0.00; C 1.56 -2.69 0.00"}}, "at the Ta vacancy": {"lone vacancy's formation energy, eV": {"r²SCAN": 5.4, "r²SCAN+rVV10": 5.58, "PBEsol": 5.67, "RPBE": 5.14}, "solution energy, with the making of the vacancy, eV": {"from N₂ gas": {"static": {"r²SCAN": 2.97, "r²SCAN+rVV10": 3.0, "PBEsol": 2.87, "RPBE": 3.23}, "with zero-point energies": {"r²SCAN": 3.0, "r²SCAN+rVV10": 3.02, "PBEsol": 2.91, "RPBE": 3.26}}, "from NH₃, leaving H₂": {"static": {"r²SCAN": 3.96, "r²SCAN+rVV10": 3.99, "PBEsol": 4.1, "RPBE": 4.05}, "with zero-point energies": {"r²SCAN": 3.55, "r²SCAN+rVV10": 3.58, "PBEsol": 3.7, "RPBE": 3.65}}}, "binding energy, eV": {"static": {"r²SCAN": 1.26, "r²SCAN+rVV10": 1.26, "PBEsol": 1.15, "RPBE": 1.25}, "with zero-point energies": {"r²SCAN": 1.26, "r²SCAN+rVV10": 1.26, "PBEsol": 1.15, "RPBE": 1.25}}, "agreement": "r²SCAN, r²SCAN+rVV10, PBEsol and RPBE put the static binding energy from 1.15 to 1.26 eV, a spread of 9% of r²SCAN's value.", "log₁₀ of the vacancies per host atom that would trap half of the guests": {"100 °C": {"r²SCAN": -18.0, "r²SCAN+rVV10": -17.9, "PBEsol": -16.4, "RPBE": -17.9}, "400 °C": {"r²SCAN": -10.4, "r²SCAN+rVV10": -10.4, "PBEsol": -9.5, "RPBE": -10.3}, "800 °C": {"r²SCAN": -6.9, "r²SCAN+rVV10": -6.9, "PBEsol": -6.3, "RPBE": -6.8}}, "in r²SCAN": {"form": "The guest is on a site of C, 0.22 Å from its centre. Site with no atom of its own within 0.7 Å: Ta (2.4 Å from the guest). An atom of C (2.6 Å from the guest) lies off the sites, or shares one.", "guest's nearest atoms' distances, Å": {"Ta": [2.08, 2.1, 2.1, 2.19, 2.19], "C": [2.62]}, "guest's Bader charge, e": -1.63, "guest's Bader volume, Å³": 10.6, "quanta of the guest's vibrations, meV": [67, 72, 72], "relaxation volume, Å³": -0.6, "strain energy of the fixed cell, eV": 0.0, "atoms around the guest (x y z from it, Å)": "Ta -1.53 -0.88 1.11; Ta 1.64 -0.81 1.04; Ta 0.11 1.82 1.04; Ta 0.08 -1.67 -1.43; Ta -1.40 0.90 -1.43; C 0.23 0.14 -2.61; C -1.49 -2.66 -0.19; C -3.05 0.04 -0.19; C -1.46 2.73 -0.20; C 1.63 -2.63 -0.20; C 1.62 2.77 -0.18; C 3.21 0.01 -0.18"}}}, "run_times": ["a perfect crystal, relaxed in r²SCAN in VASP, 4 runs (1 to 3 atoms): 60 to 359 s each on 32 vCPUs (AMD EPYC, Intel Xeon).", "a perfect crystal, relaxed in PBEsol in VASP, 3 runs (1 to 3 atoms): 49 to 291 s each on 32 vCPUs (AMD EPYC, Intel Xeon).", "a perfect crystal, relaxed in RPBE in VASP, 3 runs (1 to 3 atoms): 35 to 324 s each on 32 vCPUs (AMD EPYC, Intel Xeon).", "a perfect crystal, relaxed in r²SCAN+rVV10 in VASP, 3 runs (1 to 3 atoms): 68 to 536 s each on 32 vCPUs (AMD EPYC).", "a reference gas, relaxed in r²SCAN in VASP, with its vibrations, 3 runs (2 to 4 atoms): 197 to 542 s each on 16 vCPUs (AMD EPYC).", "a reference gas, relaxed in PBEsol in VASP, with its vibrations, 3 runs (2 to 4 atoms): 131 to 211 s each on 16 vCPUs (AMD EPYC).", "a reference gas, relaxed in RPBE in VASP, with its vibrations, 3 runs (2 to 4 atoms): 90 to 210 s each on 16 vCPUs (AMD EPYC).", "a reference gas, relaxed in r²SCAN+rVV10 in VASP, with its vibrations, 3 runs (2 to 4 atoms): 550 to 1,448 s each on 16 vCPUs (AMD EPYC).", "single points in r²SCAN and r²SCAN+rVV10 in VASP, with Bader charges by critic2, and r²SCAN's levels on the fine mesh, 9 runs (107 to 109 atoms): 2,847 to 9,356 s each on 32 vCPUs (AMD EPYC, Intel Xeon).", "a PBEsol single point in VASP, on the coarse mesh, 9 runs (107 to 109 atoms): 378 to 1,010 s each on 16 vCPUs (AMD EPYC, Intel Xeon).", "a RPBE single point in VASP, on the coarse mesh, 9 runs (107 to 109 atoms): 704 to 1,610 s each on 16 vCPUs (AMD EPYC, Intel Xeon).", "a search for forms and paths with the learned potential PET-OMat-S 1.0, which only proposes structures (109 atoms): 1,026 s on 8 vCPUs (AMD EPYC).", "a search for forms and paths with the learned potential PET-MAD-S 1.6, which only proposes structures (109 atoms): 1,268 s on 8 vCPUs (AMD EPYC).", "the choice of the next runs, with any further paths from the learned potential PET-OMat-S 1.0, 10 runs: 2 to 109 s each on 4 vCPUs (AMD EPYC).", "a r²SCAN single point in VASP, to screen a proposed structure, 60 runs (107 to 109 atoms): 295 to 1,332 s each on 16 vCPUs (AMD EPYC, Intel Xeon).", "a r²SCAN relaxation in VASP, with the guest's force constants, 4 runs (108 to 109 atoms): 1,297 to 2,506 s each on 32 vCPUs (AMD EPYC, Intel Xeon).", "a r²SCAN search for a saddle in VASP, with the guest's force constants and a descent to its ends, 5 runs (109 atoms): 3,364 to 7,755 s each on 32 vCPUs (AMD EPYC, Intel Xeon).", "PBEsol single points in VASP, with and without spin, 4 runs (108 to 109 atoms): 1,128 to 1,859 s each on 16 vCPUs (AMD EPYC, Intel Xeon).", "a search for single sites' forms with the learned potential PET-MAD-S 1.6, which only proposes structures, 2 runs (107 atoms): 308 to 376 s each on 4 vCPUs (AMD EPYC).", "a search for single sites' forms with the learned potential PET-OMat-S 1.0, which only proposes structures, 2 runs (107 atoms): 250 to 279 s each on 4 vCPUs (AMD EPYC).", "a r²SCAN relaxation in VASP, 3 runs (107 atoms): 708 to 1,318 s each on 32 vCPUs (AMD EPYC, Intel Xeon).", "a search for the guest's forms at a vacancy with the learned potential PET-OMat-S 1.0, which only proposes structures, 4 runs (108 atoms): 90 to 289 s each on 8 vCPUs (AMD EPYC, Intel Xeon).", "a search for the guest's forms at a vacancy with the learned potential PET-MAD-S 1.6, which only proposes structures, 2 runs (108 atoms): 149 to 151 s each on 8 vCPUs (Intel Xeon)."]}